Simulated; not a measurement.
{"reaction": "WF6 + AlH(CH3)2 → WHF5 + Al(CH3)2F", "what": "Exchange of ligands in the gas: F on W changes places with H on the Al of AlH(CH3)2.", "about": "One reaction of two uncharged molecules in the gas. The first is a precursor for atomic layer or chemical vapour deposition, a fragment of one or the product of its earlier exchanges, and the other a co-reactant, etchant, by-product or radical that it may meet. Such reactions run where doses overlap, and are only analogues of those on a surface. The reaction was listed by rule, so the same pair may react faster in another way, and its molecules may never have been made. Each is taken as a monomer, though some, such as BH3 and many of Al's, dimerise. Formulas show which atoms are joined, and no multiple bonds.", "method": {"program": "PySCF 2.15.1, in Gaussian basis sets with density fitting. Elements beyond Kr have scalar-relativistic core potentials, and lighter ones no relativity.", "search": "The learned potential OrbMol-v2 searched each molecule's shapes, conformers and spins. It sought the path from random guesses with the bonds half made, and by drawing the free molecules together, and followed each saddle down on both sides. Isomers of one complex are taken to interconvert freely.", "structures": "The lowest few forms of each molecule and the lowest path's saddles were relaxed in ωB97X-D3(BJ), in def2-TZVP with def2-SVP on C and H. So were that path's intermediates, and the reactants' complex and the deepest one where the potential binds them by over 34 kJ/mol, in one whole spin. That functional also gave the harmonic vibrations (by finite differences), the dipoles, the Mayer bond orders and the Hirshfeld charges, whose free atoms are spherical, spin-restricted Hartree–Fock ones.", "energies": "Single points on those structures in def2-TZVPD, with no counterpoise correction. ωB97M-V is the main method, and each molecule has the spin that is lowest in it. Open shells are unrestricted, and so is a singlet saddle, pair's complex or molecule with a partly filled d shell, where ωB97X-D3(BJ) finds that lower. Those states were tested for stability only in that functional, from which the others start. The d⁰ molecules of Cr, Ru and Os were tested too, unless a doubt says otherwise, but are taken as open shells only where all four functionals prefer that by 8 kJ/mol or more, since exact exchange favours it. Other singlet molecules are restricted and untested. r²SCAN has no exact exchange, and usually puts barriers too low. Spin–orbit coupling is left out, but for the levels of free O, OH and halogen atoms, which are from separate first-order PBE0 runs in our DFT code.", "CCSD(T)": "On restricted Hartree–Fock orbitals with a frozen core, in def2-TZVPP, plus MP2's change on going to def2-QZVPP. It isn't extrapolated to a complete basis. Transition metals' outer s and p shells, and the d shells of Ga to Br and In to I, are correlated in these valence bases with no counterpoise correction, which overbinds their saddles and complexes (by up to 26 kJ/mol, or 39%, in a few tests in MP2).", "thermal_terms": "Ideal gases at 1 bar, of rigid rotors with unscaled harmonic vibrations, each in one conformer. The entropy of modes under about 100 cm⁻¹ is damped by Grimme's formula. All the methods share these terms.", "rates": "Transition-state theory from the free reactants over each saddle, with Eckart's tunnelling. That is in series with their meeting, as hard spheres 5 Å across, and with the products' parting, by detailed balance with such a meeting (or for a single product, with its falling apart at kT/h). They're forward rates, in the limit of high pressure, with any complex in a steady state. An error of 10 kJ/mol changes one eightfold at 300 °C. The shared entropies' error can be tenfold too, and isn't in the spread."}, "known_errors": ["Against measurements on small molecules, ωB97M-V missed three of our five marks. Its reaction enthalpies are off by 7 kJ/mol on average (8%) in 27 cases with no transition metal, which passed, and by 20 (24%) in 14 with one, which missed. Its 16 rates of abstraction are off threefold on average, which passed. Its 12 other rates are off twentyfold, and their changes between like cases by 106%, which missed. The worst are its only two of transition metals: Ti(NMe2)4 with NH3 is ten million times too slow, for no known reason, and Fe(CO)4 with H2, which changes spin, 20,000 times too fast. Its 20 activation energies are off by 7 kJ/mol (42%), which missed. In that order CCSD(T), which lacks that Ti case, is off by 6%, 16%, elevenfold, eightfold and 21%. Four more cases have no calculated rate. Nearly all the rates are of silanes and germanes, and none is of Mo, W, Ru, Rh or Ir, nor of an exchange between centres, a silylation, an addition to an oxo or a transfer of O.", "In 47 random cases with a rate, most of them small, a separate search from other random starts gave one over ten times higher in 1 (2%), by 300,000 times, and over ten times lower in 2.", "DFT refines only the potential's lowest saddle for a stage, unless that fails. "], "molecules": {"WF6": {"spin": "singlet", "reacting_bonds": ["W–F 1.84 Å, order 1.09"], "charges_e": ["W +0.99"], "dipole_D": 0.0, "symmetry_number": 24}, "AlH(CH3)2": {"spin": "singlet", "reacting_bonds": ["Al–H 1.59 Å, order 0.94"], "charges_e": ["Al +0.55"], "dipole_D": 0.75, "symmetry_number": 2}, "WHF5": {"spin": "singlet", "reacting_bonds": ["W–H 1.71 Å, order 0.95"], "charges_e": ["W +0.91"], "dipole_D": 0.73, "symmetry_number": 1}, "Al(CH3)2F": {"spin": "singlet", "reacting_bonds": ["Al–F 1.67 Å, order 1.06"], "charges_e": ["Al +0.65"], "dipole_D": 1.97, "symmetry_number": 2}}, "reaction_enthalpy_at_298_K_kJ_mol": {"ωB97M-V": -26.3, "PW6B95-D3(BJ)": -25.3, "PBE0-D3(BJ)": -21.7, "r²SCAN-D4": -12.4, "CCSD(T)": -31.5, "range": "19.1 kJ/mol, 81% of their mean size", "signs": "agree"}, "of_which_zero_point_kJ_mol": 3.7, "reaction_entropy_at_298_K_J_mol_K": 40.2, "ωB97M-V_reaction_free_energy_at_1_bar_kJ_mol": {"100 °C": -40.9, "200 °C": -44.3, "300 °C": -47.5, "400 °C": -50.6}, "paths": [{"whole_spin": "singlet", "tries": 128, "path": "The lowest found. A lower one may exist.", "stages": [{"imaginary_mode_cm-1": "196i", "enthalpy_over_the_free_reactants_at_298_K_kJ_mol": {"ωB97M-V": 1.9, "PW6B95-D3(BJ)": -3.6, "PBE0-D3(BJ)": 0.9, "r²SCAN-D4": -5.5, "CCSD(T)": 0.0, "range": "7.4 kJ/mol, of values near zero", "signs": "too near zero to tell"}, "of_which_zero_point_kJ_mol": 5.6, "entropy_at_298_K_J_mol_K": -152.3, "parting": ["W–F 1.92 Å, order 0.76", "Al–H 1.61 Å, order 0.83"], "forming": ["W–H 2.87 Å, order 0.13", "Al–F 2.06 Å, order 0.24"], "charge_on_the_first_reactants_atoms_e": 0.16, "structure_Å": "W 0.00 0.00 0.00; F 1.81 0.16 -0.20; F -0.68 1.09 1.43; F 0.36 -1.18 1.35; F -1.75 -0.55 -0.08; F -0.30 1.43 -1.08; F 0.14 -1.20 -1.37; Al 0.33 2.80 1.96; C -0.93 4.16 1.34; H -0.49 5.17 1.42; H -1.86 4.17 1.93; H -1.21 4.02 0.28; C 0.68 2.44 3.85; H 1.37 3.19 4.27; H -0.24 2.48 4.46; H 1.14 1.45 4.00; H 1.44 2.31 0.91"}, {"no_barrier": "On the potential the free products can fall together into an intermediate with both the old and the new bonds with no barrier. ωB97X-D3(BJ) single points at 22 places on that approach, from +3 to -79 kJ/mol over those molecules in their lowest spins, show none over 4 kJ/mol, though one between two of them wouldn't show, and that functional and basis tend to bind more than ωB97M-V does."}], "lowest_complexes_found": [{"what": "the products' complex", "enthalpy_over_the_free_reactants_at_298_K_kJ_mol": {"ωB97M-V": -153.3, "PW6B95-D3(BJ)": -152.9, "PBE0-D3(BJ)": -140.4, "r²SCAN-D4": -140.9, "range": "12.9 kJ/mol, 9% of their mean size", "signs": "agree"}, "entropy_at_298_K_J_mol_K": -163.0, "parting": ["W–F 2.08 Å, order 0.46", "Al–H 3.85 Å, order 0.00"], "forming": ["W–H 1.67 Å, order 0.95", "Al–F 1.84 Å, order 0.55"], "other_bonds_between_the_two": ["F–Al 1.85 Å, order 0.52"], "charge_on_the_first_reactants_atoms_e": -0.13}, {"what": "an intermediate with both the old and the new bonds", "enthalpy_over_the_free_reactants_at_298_K_kJ_mol": {"ωB97M-V": -88.6, "PW6B95-D3(BJ)": -96.8, "PBE0-D3(BJ)": -89.0, "r²SCAN-D4": -93.0, "range": "8.2 kJ/mol, 9% of their mean size", "signs": "agree"}, "entropy_at_298_K_J_mol_K": -158.2, "parting": ["W–F 2.14 Å, order 0.42", "Al–H 1.80 Å, order 0.26"], "forming": ["W–H 1.79 Å, order 0.66", "Al–F 1.79 Å, order 0.63"], "other_bonds_between_the_two": ["W–Al 3.03 Å, order 0.13"], "charge_on_the_first_reactants_atoms_e": -0.13}, {"what": "the reactants' complex", "enthalpy_over_the_free_reactants_at_298_K_kJ_mol": {"ωB97M-V": -16.5, "PW6B95-D3(BJ)": -18.4, "PBE0-D3(BJ)": -14.9, "r²SCAN-D4": -18.7, "range": "3.8 kJ/mol, 22% of their mean size", "signs": "agree"}, "entropy_at_298_K_J_mol_K": -134.2, "parting": ["W–F 1.88 Å, order 0.87", "Al–H 1.60 Å, order 0.94"], "forming": ["W–H 3.97 Å, order 0.00", "Al–F 2.23 Å, order 0.14"], "charge_on_the_first_reactants_atoms_e": 0.2}]}], "rates": {"°C": [100, 200, 300, 400], "log10_rate_constant_cm3_per_molecule_and_s": {"ωB97M-V": [-14.7, -14.6, -14.4, -14.3], "PW6B95-D3(BJ)": [-14.0, -14.0, -13.9, -13.9], "PBE0-D3(BJ)": [-14.6, -14.4, -14.3, -14.2], "r²SCAN-D4": [-13.7, -13.7, -13.8, -13.7], "CCSD(T)": [-14.5, -14.4, -14.3, -14.2], "range": [1.0, 0.9, 0.6, 0.6]}, "ωB97M-V_log10_chance_per_collision": [-5.2, -5.1, -5.0, -4.9], "ωB97M-V_limited_at_300_°C_by": "a saddle", "ωB97M-V_tunnelling_factor_at_the_highest_saddle": [1.0, 1.0, 1.0, 1.0]}, "doubts": ["Some of these results are doubtful; see the notes after them."], "notes_on_the_results": {"doubts": ["Its highest saddle lies below the free reactants in electronic energy, where transition-state theory overstates the rate. No barrier was sought on the way into the complex before it."]}, "run_times": ["search over shapes, conformers and spins, with the learned potential OrbMol-v2, 4 runs (7 to 10 atoms): 15 to 25 s each on 4 vCPUs (AMD EPYC, Intel Xeon).", "ωB97X-D3(BJ) relaxations and vibrations, and single points in four functionals, in PySCF, 2 runs (7 atoms): 213 to 278 s each on 8 vCPUs (AMD EPYC, Intel Xeon).", "ωB97X-D3(BJ) relaxations and vibrations, and single points in four functionals, in PySCF, 2 runs (10 atoms): 106 to 127 s each on 4 vCPUs (AMD EPYC).", "search for a reaction's path, with the learned potential OrbMol-v2, 2 runs (17 atoms): 237 to 506 s each on 16 vCPUs (AMD EPYC, Intel Xeon).", "ωB97X-D3(BJ) saddle search and vibrations, and single points in four functionals, in PySCF (17 atoms): 1,114 s on 16 vCPUs (AMD EPYC).", "ωB97X-D3(BJ) single points along a path, in PySCF (17 atoms): 296 s on 16 vCPUs (AMD EPYC).", "ωB97X-D3(BJ) relaxation of a complex, its vibrations, and single points in four functionals, in PySCF, 3 runs (17 atoms): 906 to 1,533 s each on 16 vCPUs (AMD EPYC).", "CCSD(T) in a triple-zeta basis, and MP2 in that and a quadruple-zeta one, in PySCF (17 atoms): 7,328 s on 32 vCPUs (AMD EPYC).", "CCSD(T) in a triple-zeta basis, and MP2 in that and a quadruple-zeta one, in PySCF (7 atoms): 630 s on 16 vCPUs (AMD EPYC).", "CCSD(T) in a triple-zeta basis, and MP2 in that and a quadruple-zeta one, in PySCF (10 atoms): 158 s on 4 vCPUs (AMD EPYC).", "CCSD(T) in a triple-zeta basis, and MP2 in that and a quadruple-zeta one, in PySCF, 2 runs (7 to 10 atoms): 176 to 506 s each on 8 vCPUs (AMD EPYC, Intel Xeon)."]}